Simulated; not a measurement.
{"material": "amorphous Si₁₈Se₆₁.₅Te₂₀.₅", "family": "chalcogenide glasses", "design": {"Ge": 0, "As": 0, "Sb": 0, "Si": 18, "Ga": 0, "chalcogens": {"Se": 75, "Te": 25}}, "nominal_atomic_percent": {"Si": 18, "Se": 61.5, "Te": 20.5}, "method": "One small cell of this glass, which a learned potential quenched from the melt. r²SCAN-D3 in the DFT code relaxed the atoms without spin, in a cell whose volume the potential had set, and HSE06 was run on the result. A gap lies between a cell's highest filled and lowest empty levels at Γ. The gap without tail states leaves about four orbitals per hundred atoms out of each band. The formation energy is from the elements' crystals, with no correction. The quench is many orders of magnitude faster than any real melt's, and the glass has no hydrogen or pores, so a deposited film may be denser or lighter. This composition may crystallise or unmix when it is really melted. In tests r²SCAN-D3 lowered the potential's resting cells by 20 to 75 meV/atom, so the potential's structures are approximate.", "check_against_measurements": "None of these values has been checked against measurements.", "atoms_in_the_cell": {"Se": 48, "Si": 14, "Te": 16}, "shows_crystalline_order": false, "formation_energy_ev_per_atom": -0.176, "r2scan_gap_ev": 1.015, "r2scan_gap_without_tail_states_ev": 1.571, "hse06_gap_ev": 1.511, "hse06_gap_without_tail_states_ev": 2.076, "relaxation": {"converged": true, "steps": 25, "energy_change_ev": -2.524, "largest_force_left_ev_per_angstrom": 0.052}, "structure_from_the_learned_potential": {"cubic_cell_side_angstrom": 13.752, "positions_angstrom": {"Se": [[3.944, 2.862, 12.287], [5.441, 4.043, 7.513], [2.072, 10.448, 5.98], [4.017, 7.398, 12.387], [11.349, 0.743, 9.858], [12.636, 0.339, 1.237], [2.844, 13.071, 10.711], [2.83, 6.175, 0.316], [13.034, 5.716, 8.058], [5.057, 5.696, 9.126], [5.273, 11.745, 7.272], [6.126, 12.787, 10.723], [6.188, 9.258, 1.985], [6.303, 5.44, 0.624], [0.616, 10.911, 2.523], [1.334, 0.114, 4.262], [11.041, 5.326, 2.58], [2.757, 9.383, 9.491], [9.144, 11.601, 8.23], [8.231, 10.675, 4.725], [13.484, 7.885, 1.197], [9.744, 2.06, 2.967], [8.545, 8.055, 7.615], [8.316, 13.358, 11.438], [1.44, 10.255, 12.633], [8.017, 4.009, 13.653], [4.3, 11.565, 3.501], [10.793, 6.728, 13.007], [8.224, 1.587, 8.247], [7.123, 5.809, 10.295], [10.316, 9.329, 2.14], [0.607, 1.396, 8.164], [13.524, 4.179, 0.079], [9.24, 12.39, 1.299], [11.46, 12.762, 4.26], [3.903, 5.469, 4.076], [11.397, 2.719, 6.482], [13.539, 11.522, 9.257], [11.56, 9.901, 6.067], [5.301, 8.477, 5.541], [5.627, 11.041, 12.215], [12.422, 4.25, 9.806], [2.835, 2.107, 0.457], [11.714, 10.321, 12.554], [2.241, 3.905, 11.024], [8.186, 6.825, 4.148], [0.901, 0.278, 11.721], [0.45, 6.948, 11.241]], "Si": [[10.683, 0.051, 2.393], [13.506, 0.007, 9.771], [12.321, 2.342, 8.536], [1.334, 5.327, 12.585], [11.523, 8.643, 0.28], [2.088, 11.713, 4.084], [13.389, 12.915, 3.05], [2.173, 8.419, 11.488], [7.047, 8.815, 4.082], [10.28, 7.374, 3.373], [9.32, 9.969, 6.636], [12.303, 5.974, 0.786], [4.326, 10.551, 5.555], [1.669, 11.111, 10.514]], "Te": [[4.468, 1.934, 8.6], [1.759, 6.368, 5.102], [7.552, 3.441, 11.196], [7.826, 0.386, 0.071], [3.487, 2.959, 4.324], [7.548, 7.664, 0.51], [7.604, 1.223, 4.059], [9.222, 3.735, 7.305], [1.806, 5.41, 7.684], [8.744, 13.571, 6.469], [4.821, 2.004, 2.122], [9.336, 9.757, 11.232], [10.361, 7.959, 9.41], [11.835, 7.477, 5.381], [4.551, 0.31, 6.369], [6.494, 9.031, 10.932]]}}, "structure_relaxed_by_dft": {"cubic_cell_side_angstrom": 13.752, "positions_angstrom": {"Se": [[4.156, 3.026, 11.92], [5.085, 4.726, 7.508], [2.079, 10.622, 6.234], [3.978, 7.24, 12.515], [11.45, 0.734, 9.803], [12.346, 0.259, 1.43], [2.813, 12.968, 10.473], [2.692, 5.977, 0.299], [12.821, 5.639, 7.732], [5.312, 5.55, 9.683], [5.385, 12.186, 7.269], [5.98, 12.88, 11.417], [5.991, 9.011, 2.311], [6.069, 5.259, 0.87], [0.499, 10.836, 2.752], [1.107, 0.091, 4.331], [10.931, 5.262, 2.604], [2.934, 9.255, 9.616], [9.618, 11.466, 8.221], [8.405, 10.45, 4.912], [13.366, 7.807, 1.142], [9.481, 1.903, 3.129], [8.937, 7.756, 7.68], [8.254, 13.478, 11.571], [1.498, 10.219, 12.674], [8.043, 4.17, 0.24], [4.21, 11.683, 3.688], [10.672, 6.698, 12.945], [8.388, 2.845, 8.058], [7.603, 5.634, 10.293], [10.055, 9.183, 2.032], [0.661, 0.77, 7.941], [13.375, 4.142, 0.038], [8.873, 12.34, 1.552], [11.27, 12.557, 4.422], [3.943, 5.324, 4.195], [11.727, 2.367, 6.238], [13.466, 11.182, 9.417], [11.868, 9.643, 6.247], [5.261, 8.661, 5.961], [5.995, 10.678, 12.207], [12.821, 4.035, 9.5], [3.595, 1.395, 13.535], [11.473, 10.397, 12.72], [2.079, 3.682, 11.02], [8.111, 6.727, 4.41], [0.931, 0.101, 11.621], [0.436, 6.938, 11.213]], "Si": [[10.406, 13.627, 2.615], [13.472, 13.441, 9.721], [12.589, 2.095, 8.317], [1.219, 5.212, 12.506], [11.401, 8.625, 0.222], [1.982, 11.725, 4.24], [13.168, 12.814, 3.186], [2.208, 8.343, 11.597], [6.976, 8.724, 4.392], [10.126, 7.313, 3.353], [9.65, 9.729, 6.727], [12.154, 5.948, 0.748], [4.335, 10.798, 5.824], [1.717, 10.969, 10.539]], "Te": [[3.633, 2.616, 7.811], [1.707, 6.454, 4.629], [7.953, 3.461, 11.528], [8.407, 0.716, 0.18], [3.181, 2.892, 3.821], [7.366, 7.532, 0.785], [7.316, 1.237, 4.447], [10.063, 4.228, 6.68], [1.386, 6.721, 7.355], [8.366, 0.62, 6.875], [4.884, 1.961, 1.873], [9.367, 10.193, 10.55], [10.648, 7.91, 9.562], [12.015, 7.415, 5.0], [4.409, 0.646, 6.036], [6.675, 9.335, 10.164]]}}, "run_times": ["a learned potential's quench at 0.5 K/ps in LAMMPS, 4 melts to a run, 4 runs (400 atoms): 6,059 to 6,070 s each on 4 vCPUs (Intel Xeon).", "a learned potential's quench of 6 small cells in LAMMPS (78 atoms): 230 s on 4 vCPUs (AMD EPYC).", "r²SCAN-D3 relaxation, 6 runs (78 atoms): 178 to 539 s each on 16 vCPUs (AMD EPYC, Intel Xeon).", "r²SCAN-D3 single point, 6 runs (78 atoms): 9 to 22 s each on 16 vCPUs (AMD EPYC, Intel Xeon).", "HSE06 single point, 6 runs (78 atoms): 36 to 51 s each on 16 vCPUs (AMD EPYC, Intel Xeon)."]}